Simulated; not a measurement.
{"series": "Guests on sites of Ir at the antiphase boundary on (1 1 0), with a shift of 1/2[1 -1 1] in B2 IrAl", "what_changes": "the guest", "about": "These values are gathered from the members' own records, and the series may have further members that aren't given here. A pair of members is compared in the methods that have both. The methods disagree on it if two put it in opposite orders, each by more than any stated margin, and it's otherwise too close to tell if one is within that margin. Signs are counted likewise. A percentage is null where the mean size is within the margin. Agreement between methods doesn't show that they're right.", "quantities": [{"quantity": "the segregation energy on the site nearest the fault's middle, in eV", "methods_and_checks": ["Each energy is against a site far from the fault, and is negative where the fault binds the guest. r²SCAN relaxed a member in the DFT code, with plane waves and PAW, and any other functional is a single point on that structure, scaled to its own volume but for HSE06 and TASK. These segregation energies haven't been checked against measurements."], "members": [{"member": "a vacancy of Ir", "note": "The two farthest sites differ by 0.069 eV, or 8% of the largest energy near the fault, so the reference is that uncertain.", "r2SCAN": 0.525, "PBEsol": 0.526, "RPBE": 0.51}, {"member": "Mg on a site of Ir", "r2SCAN": -0.798, "PBEsol": -0.765, "RPBE": -0.76}, {"member": "Al on a site of Ir", "r2SCAN": -0.971, "PBEsol": -0.941, "RPBE": -0.908}, {"member": "Si on a site of Ir", "r2SCAN": -1.266, "PBEsol": -1.156, "RPBE": -1.083}, {"member": "Sc on a site of Ir", "r2SCAN": -1.193, "PBEsol": -1.101, "RPBE": -1.041}, {"member": "Ti on a site of Ir", "note": "The two farthest sites differ by 0.038 eV, or 5% of the largest energy near the fault, so the reference is that uncertain. The guest's moment differs by over 1 μB between sites, so their energies are of unlike magnetic states.", "r2SCAN": -0.749, "PBEsol": -0.888, "RPBE": -0.791}, {"member": "V on a site of Ir", "r2SCAN": 0.185, "PBEsol": 0.051, "RPBE": 0.09}, {"member": "Cr on a site of Ir", "r2SCAN": -0.295, "PBEsol": -0.113, "RPBE": -0.178}, {"member": "Mn on a site of Ir", "note": "The two farthest sites differ by 0.052 eV, or 11% of the largest energy near the fault, so the reference is that uncertain. The guest's moment differs by over 1 μB between sites, so their energies are of unlike magnetic states. In PBEsol the largest moments at the main sites are 0, 2.98 and 2.54 μB, unlike r²SCAN's, so its energies are of another magnetic state. Every method takes the structures that r²SCAN prefers. At one or more sites, PBEsol prefers another form or spin, so from its own lowest structures its energies would differ.", "r2SCAN": -0.139, "PBEsol": 0.552, "RPBE": 0.245}, {"member": "Fe on a site of Ir", "note": "The two farthest sites differ by 0.028 eV, or 5% of the largest energy near the fault, so the reference is that uncertain. The guest's moment differs by over 1 μB between sites, so their energies are of unlike magnetic states.", "r2SCAN": 0.276, "PBEsol": 0.709, "RPBE": 0.523}, {"member": "Co on a site of Ir", "note": "The two farthest sites differ by 0.045 eV, or 10% of the largest energy near the fault, so the reference is that uncertain. In PBEsol the largest moments at the main sites are 0.77, 0, 0 and 0 μB, unlike r²SCAN's, so its energies are of another magnetic state. In RPBE the largest moments at the main sites are 1.03, 0.51, 0 and 0.58 μB, unlike r²SCAN's, so its energies are of another magnetic state.", "r2SCAN": 0.383, "PBEsol": 0.148, "RPBE": 0.205}, {"member": "Ni on a site of Ir", "note": "The two farthest sites differ by 0.031 eV, or 10% of the largest energy near the fault, so the reference is that uncertain.", "r2SCAN": -0.303, "PBEsol": -0.314, "RPBE": -0.294}, {"member": "Cu on a site of Ir", "note": "The two farthest sites differ by 0.044 eV, or 10% of the largest energy near the fault, so the reference is that uncertain.", "r2SCAN": -0.451, "PBEsol": -0.422, "RPBE": -0.418}, {"member": "Ge on a site of Ir", "r2SCAN": -1.139, "PBEsol": -1.025, "RPBE": -0.966}, {"member": "Zr on a site of Ir", "note": "In PBEsol the largest moments at the main sites are 0, 0 and 0 μB, unlike r²SCAN's, so its energies are of another magnetic state.", "r2SCAN": -1.661, "PBEsol": -1.596, "RPBE": -1.488}, {"member": "Nb on a site of Ir", "note": "The guest's moment differs by over 1 μB between sites, so their energies are of unlike magnetic states. Every method takes the structures that r²SCAN prefers. At one or more sites, PBEsol and RPBE prefer another form or spin, so from their own lowest structures their energies would differ.", "r2SCAN": -0.659, "PBEsol": -0.821, "RPBE": -0.698}, {"member": "Mo on a site of Ir", "note": "The two farthest sites differ by 0.061 eV, or 6% of the largest energy near the fault, so the reference is that uncertain. The guest's moment differs by over 1 μB between sites, so their energies are of unlike magnetic states.", "r2SCAN": 0.525, "PBEsol": 0.484, "RPBE": 0.5}, {"member": "Ru on a site of Ir", "r2SCAN": 0.83, "PBEsol": 0.754, "RPBE": 0.721}, {"member": "Pd on a site of Ir", "r2SCAN": -0.775, "PBEsol": -0.701, "RPBE": -0.656}, {"member": "Hf on a site of Ir", "r2SCAN": -1.801, "PBEsol": -1.665, "RPBE": -1.555}, {"member": "Ta on a site of Ir", "note": "The guest's moment differs by over 1 μB between sites, so their energies are of unlike magnetic states.", "r2SCAN": -1.062, "PBEsol": -1.194, "RPBE": -1.085}, {"member": "W on a site of Ir", "note": "The two farthest sites differ by 0.058 eV, or 7% of the largest energy near the fault, so the reference is that uncertain. The guest's moment differs by over 1 μB between sites, so their energies are of unlike magnetic states. In PBEsol the largest moments at the main sites are 0, 0 and 0.16 μB, unlike r²SCAN's, so its energies are of another magnetic state. r²SCAN gave the host's atoms moments of up to 0.22 μB, though it isn't a magnet. It tends to overstate metals' magnetism.", "r2SCAN": 0.092, "PBEsol": 0.07, "RPBE": 0.087}, {"member": "Pt on a site of Ir", "r2SCAN": -0.894, "PBEsol": -0.811, "RPBE": -0.764}], "agreement": {"margin": 0.01, "all methods": {"on_each_member's_sign": {"agree": 22, "disagree": 1}, "on_each_pair's_order": {"agree": 232, "disagree": 17, "too_close_to_tell": 4}}, "PBEsol against r2SCAN": {"on_each_member's_sign": {"agree": 22, "disagree": 1}, "on_each_pair's_order": {"agree": 233, "disagree": 17, "too_close_to_tell": 3}, "mean_difference": 0.0487, "mean_absolute_difference_as_percent_of_the_mean_size": 17.8, "mean_absolute_difference_in_changes_between_members_as_percent_of_their_mean_size": 23.6}, "RPBE against r2SCAN": {"on_each_member's_sign": {"agree": 22, "disagree": 1}, "on_each_pair's_order": {"agree": 236, "disagree": 12, "too_close_to_tell": 5}, "mean_difference": 0.0668, "mean_absolute_difference_as_percent_of_the_mean_size": 15.3, "mean_absolute_difference_in_changes_between_members_as_percent_of_their_mean_size": 17.9}}}, {"quantity": "the segregation energy on the next site, 3.3 Å from the fault's middle, in eV", "methods_and_checks": ["Each energy is against a site far from the fault, and is negative where the fault binds the guest. r²SCAN relaxed a member in the DFT code, with plane waves and PAW, and any other functional is a single point on that structure, scaled to its own volume but for HSE06 and TASK. These segregation energies haven't been checked against measurements."], "members": [{"member": "a vacancy of Ir", "note": "The two farthest sites differ by 0.069 eV, or 8% of the largest energy near the fault, so the reference is that uncertain.", "r2SCAN": 0.914, "PBEsol": 0.866, "RPBE": 0.821}, {"member": "Mg on a site of Ir", "r2SCAN": 0.164, "PBEsol": 0.148, "RPBE": 0.111}, {"member": "Al on a site of Ir", "r2SCAN": -0.188, "PBEsol": -0.186, "RPBE": -0.197}, {"member": "Si on a site of Ir", "r2SCAN": -0.483, "PBEsol": -0.397, "RPBE": -0.37}, {"member": "Sc on a site of Ir", "r2SCAN": -0.314, "PBEsol": -0.284, "RPBE": -0.272}, {"member": "Ti on a site of Ir", "note": "The two farthest sites differ by 0.038 eV, or 5% of the largest energy near the fault, so the reference is that uncertain. The guest's moment differs by over 1 μB between sites, so their energies are of unlike magnetic states.", "r2SCAN": 0.056, "PBEsol": -0.088, "RPBE": -0.073}, {"member": "V on a site of Ir", "r2SCAN": 0.425, "PBEsol": 0.383, "RPBE": 0.362}, {"member": "Cr on a site of Ir", "r2SCAN": -0.039, "PBEsol": 0.038, "RPBE": -0.014}, {"member": "Mn on a site of Ir", "note": "The two farthest sites differ by 0.052 eV, or 11% of the largest energy near the fault, so the reference is that uncertain. The guest's moment differs by over 1 μB between sites, so their energies are of unlike magnetic states. In PBEsol the largest moments at the main sites are 0, 2.98 and 2.54 μB, unlike r²SCAN's, so its energies are of another magnetic state. Every method takes the structures that r²SCAN prefers. At one or more sites, PBEsol prefers another form or spin, so from its own lowest structures its energies would differ.", "r2SCAN": 0.404, "RPBE": 0.702}, {"member": "Fe on a site of Ir", "note": "The two farthest sites differ by 0.028 eV, or 5% of the largest energy near the fault, so the reference is that uncertain. The guest's moment differs by over 1 μB between sites, so their energies are of unlike magnetic states.", "r2SCAN": 0.525, "PBEsol": 0.474, "RPBE": 0.449}, {"member": "Co on a site of Ir", "note": "The two farthest sites differ by 0.045 eV, or 10% of the largest energy near the fault, so the reference is that uncertain. In PBEsol the largest moments at the main sites are 0.77, 0, 0 and 0 μB, unlike r²SCAN's, so its energies are of another magnetic state. In RPBE the largest moments at the main sites are 1.03, 0.51, 0 and 0.58 μB, unlike r²SCAN's, so its energies are of another magnetic state.", "r2SCAN": 0.429, "PBEsol": 0.162, "RPBE": 0.21}, {"member": "Ni on a site of Ir", "note": "The two farthest sites differ by 0.031 eV, or 10% of the largest energy near the fault, so the reference is that uncertain.", "r2SCAN": 0.08, "PBEsol": 0.049, "RPBE": 0.034}, {"member": "Cu on a site of Ir", "note": "The two farthest sites differ by 0.044 eV, or 10% of the largest energy near the fault, so the reference is that uncertain.", "r2SCAN": 0.232, "PBEsol": 0.218, "RPBE": 0.185}, {"member": "Ge on a site of Ir", "r2SCAN": -0.27, "PBEsol": -0.197, "RPBE": -0.18}, {"member": "Zr on a site of Ir", "note": "In PBEsol the largest moments at the main sites are 0, 0 and 0 μB, unlike r²SCAN's, so its energies are of another magnetic state.", "r2SCAN": -0.603, "PBEsol": -0.578, "RPBE": -0.573}, {"member": "Nb on a site of Ir", "note": "The guest's moment differs by over 1 μB between sites, so their energies are of unlike magnetic states. Every method takes the structures that r²SCAN prefers. At one or more sites, PBEsol and RPBE prefer another form or spin, so from their own lowest structures their energies would differ.", "r2SCAN": 0.312}, {"member": "Mo on a site of Ir", "note": "The two farthest sites differ by 0.061 eV, or 6% of the largest energy near the fault, so the reference is that uncertain. The guest's moment differs by over 1 μB between sites, so their energies are of unlike magnetic states.", "r2SCAN": 0.972, "PBEsol": 1.033, "RPBE": 0.949}, {"member": "Ru on a site of Ir", "r2SCAN": 0.491, "PBEsol": 0.453, "RPBE": 0.429}, {"member": "Pd on a site of Ir", "r2SCAN": -0.23, "PBEsol": -0.206, "RPBE": -0.192}, {"member": "Hf on a site of Ir", "r2SCAN": -0.815, "PBEsol": -0.703, "RPBE": -0.692}, {"member": "Ta on a site of Ir", "note": "The guest's moment differs by over 1 μB between sites, so their energies are of unlike magnetic states.", "r2SCAN": 0.047, "PBEsol": -0.128, "RPBE": -0.115}, {"member": "W on a site of Ir", "note": "The two farthest sites differ by 0.058 eV, or 7% of the largest energy near the fault, so the reference is that uncertain. The guest's moment differs by over 1 μB between sites, so their energies are of unlike magnetic states. In PBEsol the largest moments at the main sites are 0, 0 and 0.16 μB, unlike r²SCAN's, so its energies are of another magnetic state. r²SCAN gave the host's atoms moments of up to 0.22 μB, though it isn't a magnet. It tends to overstate metals' magnetism.", "r2SCAN": 0.808, "PBEsol": 0.886, "RPBE": 0.799}, {"member": "Pt on a site of Ir", "r2SCAN": -0.399, "PBEsol": -0.363, "RPBE": -0.34}]}]}